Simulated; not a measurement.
{"material": "P-4m2 CdZnTe₂(100) [zincblende (110)] on Pnma GeS(001)", "family": "junctions of semiconductors and insulators", "design": {"substrate": "GeS", "film": "CdZnTe2", "fit": 1}, "method": "One abrupt interface between two stoichiometric slabs in vacuum, at 0 K, with the film strained to the substrate. Indices are on the axes of each space group's standard setting. Each crystal was relaxed beforehand in r²SCAN+rVV10 in VASP. The learned potential PET-MAD ranked its faces and endings, and with D3 chose the arrangement, and but for magnetic metals and some other magnets set the film's thinning and inner displacements and each slab's far face, which DFT holds as they are. r²SCAN+rVV10 in our DFT code (PAW, 480 eV, dipole correction) relaxed up to 6 Å on each side of the interface, and the same atoms of each slab alone, for up to three pairs of endings. The values are those of the pair with the highest work of separation less the cost of its two cuts, which is the potential's less what the bare slabs gain in DFT. Band edges are those of the unstrained bulk crystals in HSE06, plus any spin–orbit shift from r²SCAN in VASP, lined up by the atoms' potentials in each slab's middle, and followed to the interface along any field there.", "check_against_measurements": {"summary": "The valence offsets were compared with published measurements on 103 pairs, whatever face was measured, and the conduction offsets on 40, many of them derived from measured gaps. They were 0.91 and 0.93 eV off (root mean square). Half of the valence offsets were within 0.38 eV, but 19 missed by over 1 eV, and the worst by 3.9 eV. Sorted afterwards, those with a face that is said to be made neutral by a partly filled plane, or with a warning of a field, did no better than predicting no change, and those with a gap of over 6 eV were about 1.2 eV off. The work and the dipole are unchecked. About a fifth of the library was added after this comparison: most of its magnets, ordered alloys and semimetals, every crystal of over 24 atoms, and those with Pr, Nd or a noble gas.", "properties": {"valence offset": {"bar": "missed, with a mean error in a change of 0.92 eV, against a bar of 0.35 and 1.76 for predicting no change", "least_change_taken_as_resolved": "0.95 eV"}, "conduction offset": {"bar": "missed, with a mean error in a change of 0.70 eV, against a bar of 0.35 and 1.42 for predicting no change", "least_change_taken_as_resolved": "0.95 eV"}}}, "warnings": ["Under this face, CdZnTe₂'s ordered cell has planes with unlike shares of Cd and Zn, where a random alloy's are alike. So its bare levels and the values belong to this ordering and ending, and needn't be the alloy's.", "CdZnTe₂ is a small ordered cell, which stands for a crystal whose mixed atoms are usually disordered. Its gap and band edges may differ from a random one's by a few tenths of an eV.", "Nothing tests how far the two crystals would react in time, or whether this interface could be grown. Other faces, endings or oxygen contents can give very different values."], "substrate": {"formula": "GeS", "space_group": "Pnma", "lattice_lengths_A": [10.519, 3.602, 4.409], "face": "(001)", "cells_in_the_ending": 1, "outer_planes_before_relaxing": "Ge, S₂ at 1.6 Å, Ge at 2.2 Å", "on_the_relaxed_bare_face": "each element's outermost atom lies at a depth of 0.0 Å for Ge and 1.2 Å for S", "hse06_gap_eV": 1.69, "r2scan_rvv10_gap_without_spin_orbit_coupling_eV": 1.3, "spin_orbit_coupling_included": true, "bare_ionisation_energy_eV": 5.12, "bare_electron_affinity_eV": 3.43}, "film": {"formula": "CdZnTe2", "space_group": "P-4m2", "lattice_lengths_A": [4.431, 4.431, 6.381], "face": "(100)", "cells_in_the_ending": 1, "outer_planes_before_relaxing": "CdTe, ZnTe at 2.2 Å", "on_the_relaxed_bare_face": "each element's outermost atom lies at a depth of 0.0 Å for Te, 0.7 Å for Cd and 2.3 Å for Zn", "note": "The lattice lengths are the unstrained crystal's, and the bare levels the strained film's.", "hse06_gap_eV": 1.53, "r2scan_rvv10_gap_without_spin_orbit_coupling_eV": 1.36, "spin_orbit_coupling_included": true, "bare_ionisation_energy_eV": 5.31, "bare_electron_affinity_eV": 3.79}, "fit": "4 cells of CdZnTe₂(100) on 3 of GeS(001), with [02-1] along [010], in 113.7 Å² and 200 atoms; the film is strained by +1.8% and −1.3% in the plane and −0.1% along its normal", "values": {"valence_offset_eV": -0.09, "conduction_offset_eV": -0.25, "work_of_separation_J_per_m2": 0.2, "shortest_distance_across_A": 2.82, "interface_dipole_eV": 0.1, "alignment": "between types I and II, as the two valence edges are nearly level"}, "standard_errors": {"work_of_separation_J_per_m2": 0.01, "valence_offset_eV": 0.24, "conduction_offset_eV": 0.24, "interface_dipole_eV": 0.18, "shortest_distance_across_A": 0.17}, "definitions": {"valence_offset_eV": "The film's valence edge less the substrate's.", "conduction_offset_eV": "The film's conduction edge less the substrate's.", "work_of_separation_J_per_m2": "The energy to part the interface into two relaxed slabs, with the film still strained.", "shortest_distance_across_A": "The shortest distance between an atom of the substrate and one of the film.", "interface_dipole_eV": "How far joining raises the film's levels against the substrate's, from where a common vacuum level puts them.", "standard_errors": "Rough allowances for tied endings, a field in a slab, charge in r²SCAN's bands or a semimetal's gap on the k-mesh. They aren't statistical, and leave out the method's own error."}, "search": ["the learned potential PET-MAD, with D3's dispersion, relaxed 32 placings of 2 pairs of endings, and has a work of separation of 0.20 J/m² for this one", "GeS ends, before relaxing and in one cell of its face, in Ge, S₂ at 1.6 Å, Ge at 2.2 Å", "CdZnTe₂ ends, before relaxing and in one cell of its face, in CdTe, ZnTe at 2.2 Å", "CdZnTe₂'s indices are on its ordered cell's axes, and its (100) is the (110) face of its parent zincblende"], "other_endings": ["in the same DFT with CdZnTe₂ ending in ZnTe, CdTe at 2.2 Å, which ranks 0.01 J/m² behind: valence offset −0.57 eV, conduction offset −0.73 eV, dipole −0.27 eV and work of separation 0.19 J/m², with a bare ionisation energy of 5.42 eV for CdZnTe₂ and Zn–Ge nearest across (its joined cell's furthest atom, of Ge, moved 1.00 Å)", "another pair of endings ties with the first, in this ranking or in the potential's alone, so its values could have come first"], "bonding": "shortest distance across 2.82 Å (Cd–Ge, the film's atom first); contacts within 1.17 times their covalent radii and 0.7 Å of both atoms' shortest: Cd–Ge 0.9 per nm² at 2.82 Å", "structure": {"cell_A": [[-10.806, 0.0, 0.0], [-3.602, -10.519, 0.0], [0.0, 0.0, 60.48]], "symbols": "Ge S S Ge Ge S S Ge Ge S S Ge Ge S S Ge Ge S S Ge Ge S S Ge Ge S S Ge Ge S S Ge Ge S S Ge Ge S S Ge Ge S S Ge Ge S S Ge Ge S S Ge Ge S S Ge Ge S S Ge Ge S S Ge Ge S S Ge Ge S S Ge Ge S S Ge Ge S S Ge Ge S S Ge Ge S S Ge Ge S S Ge Ge S S Ge Ge S S Ge Ge S S Ge Ge S S Ge Ge S S Ge Ge S S Ge Ge S S Ge Zn Te Cd Te Zn Te Cd Te Zn Te Cd Te Zn Te Cd Te Zn Te Cd Te Zn Te Cd Te Zn Te Cd Te Zn Te Cd Te Zn Te Cd Te Zn Te Cd Te Zn Te Cd Te Zn Te Cd Te Zn Te Cd Te Zn Te Cd Te Zn Te Cd Te Zn Te Cd Te Zn Te Cd Te Zn Te Cd Te Zn Te Cd Te Zn Te Cd Te", "substrate_atoms": 120, "positions_from_the_learned_potential_A": [[-8.1, -10.05, 7.77], [-9.9, -9.04, 9.04], [-8.1, -1.59, 9.05], [-9.91, -6.6, 9.53], [-9.9, -1.27, 10.65], [-8.11, -6.89, 11.11], [-9.9, -3.63, 11.23], [-8.1, -9.26, 11.84], [-8.1, -3.94, 12.82], [-9.9, -8.91, 13.42], [-8.1, -1.59, 13.53], [-9.91, -6.56, 14.08], [-9.91, -1.3, 15.13], [-8.1, -6.85, 15.68], [-9.91, -3.66, 15.74], [-8.1, -9.22, 16.28], [-8.1, -3.96, 17.33], [-9.91, -8.92, 17.88], [-8.1, -1.59, 17.94], [-9.91, -6.56, 18.49], [-9.91, -1.3, 19.54], [-8.1, -6.85, 20.08], [-9.91, -3.66, 20.15], [-8.1, -9.22, 20.69], [-8.1, -3.96, 21.74], [-9.91, -8.92, 22.29], [-8.1, -1.59, 22.35], [-9.91, -6.56, 22.9], [-9.91, -1.3, 23.95], [-8.1, -6.86, 24.49], [-9.93, -3.65, 24.58], [-8.09, -9.21, 25.2], [-8.11, -3.97, 26.19], [-9.87, -8.91, 26.79], [-8.15, -1.58, 26.85], [-9.91, -6.53, 27.34], [-9.89, -1.35, 28.51], [-8.1, -6.79, 29.03], [-9.88, -3.8, 28.91], [-8.0, -4.64, 30.03], [-4.5, -10.05, 7.77], [-6.3, -9.04, 9.04], [-4.5, -1.59, 9.05], [-6.31, -6.6, 9.53], [-6.3, -1.27, 10.65], [-4.5, -6.89, 11.11], [-6.3, -3.63, 11.23], [-4.5, -9.26, 11.84], [-4.5, -3.94, 12.82], [-6.3, -8.91, 13.42], [-4.5, -1.59, 13.53], [-6.3, -6.56, 14.08], [-6.3, -1.3, 15.13], [-4.5, -6.85, 15.68], [-6.3, -3.66, 15.74], [-4.5, -9.22, 16.28], [-4.5, -3.96, 17.33], [-6.3, -8.92, 17.88], [-4.5, -1.59, 17.94], [-6.3, -6.56, 18.49], [-6.3, -1.3, 19.54], [-4.5, -6.85, 20.08], [-6.3, -3.66, 20.15], [-4.5, -9.22, 20.69], [-4.5, -3.96, 21.74], [-6.3, -8.92, 22.29], [-4.5, -1.59, 22.35], [-6.3, -6.56, 22.9], [-6.3, -1.3, 23.95], [-4.51, -6.87, 24.5], [-6.29, -3.64, 24.61], [-4.52, -9.21, 25.21], [-4.48, -3.99, 26.19], [-6.31, -8.91, 26.83], [-4.47, -1.62, 26.91], [-6.29, -6.54, 27.39], [-6.34, -1.3, 28.44], [-4.51, -6.85, 29.02], [-6.31, -3.73, 28.72], [-4.59, -4.78, 30.29], [-11.7, -10.05, 7.77], [-13.5, -9.04, 9.04], [-0.9, -1.59, 9.05], [-2.7, -6.6, 9.53], [-2.7, -1.27, 10.65], [-11.71, -6.89, 11.11], [-2.7, -3.63, 11.23], [-11.7, -9.26, 11.84], [-11.7, -3.94, 12.82], [-13.5, -8.91, 13.42], [-0.9, -1.59, 13.53], [-2.7, -6.56, 14.08], [-2.7, -1.3, 15.13], [-11.71, -6.85, 15.68], [-2.7, -3.66, 15.74], [-11.71, -9.22, 16.28], [-11.71, -3.96, 17.33], [-13.51, -8.92, 17.88], [-0.9, -1.59, 17.94], [-2.7, -6.56, 18.49], [-2.7, -1.3, 19.54], [-11.71, -6.85, 20.08], [-2.7, -3.66, 20.15], [-11.71, -9.22, 20.69], [-11.71, -3.96, 21.74], [-13.51, -8.92, 22.29], [-0.9, -1.59, 22.35], [-2.7, -6.56, 22.9], [-2.7, -1.3, 23.95], [-11.71, -6.86, 24.5], [-2.69, -3.65, 24.58], [-11.71, -9.21, 25.21], [-11.72, -4.0, 26.17], [-13.54, -8.9, 26.79], [-0.92, -1.65, 26.96], [-2.73, -6.53, 27.37], [-2.72, -1.34, 28.53], [-11.71, -6.96, 28.85], [-2.72, -3.78, 29.16], [-11.67, -4.91, 30.19], [-4.09, -4.65, 51.92], [-2.95, -2.44, 52.71], [-3.8, -1.12, 50.37], [-3.01, -6.28, 50.21], [-3.87, -5.01, 48.05], [-2.91, -2.51, 48.05], [-3.84, -1.05, 45.84], [-3.04, -6.23, 45.84], [-3.87, -5.01, 43.63], [-2.91, -2.51, 43.63], [-3.84, -1.05, 41.42], [-3.04, -6.23, 41.41], [-3.87, -5.01, 39.2], [-2.91, -2.51, 39.2], [-3.87, -1.02, 37.04], [-3.03, -6.17, 36.98], [-3.9, -4.99, 34.75], [-2.96, -2.48, 34.8], [-4.11, -0.68, 33.02], [-2.98, -6.23, 32.62], [-7.7, -7.28, 51.92], [-6.55, -5.07, 52.71], [-7.4, -3.75, 50.37], [-6.61, -8.91, 50.21], [-7.47, -7.64, 48.05], [-6.51, -5.14, 48.05], [-7.44, -3.68, 45.84], [-6.64, -8.86, 45.84], [-7.47, -7.64, 43.63], [-6.51, -5.14, 43.63], [-7.44, -3.68, 41.42], [-6.64, -8.86, 41.41], [-7.47, -7.64, 39.2], [-6.51, -5.14, 39.2], [-7.41, -3.69, 36.96], [-6.63, -8.84, 36.97], [-7.41, -7.68, 34.68], [-6.54, -5.14, 34.69], [-7.59, -3.6, 32.6], [-6.75, -8.71, 32.34], [-11.3, -9.91, 51.92], [-10.15, -7.7, 52.71], [-11.0, -6.38, 50.37], [-6.61, -1.02, 50.21], [-11.07, -10.27, 48.05], [-10.11, -7.77, 48.05], [-11.05, -6.31, 45.84], [-6.64, -0.97, 45.84], [-11.07, -10.27, 43.63], [-10.11, -7.77, 43.63], [-11.05, -6.31, 41.42], [-6.64, -0.97, 41.41], [-11.07, -10.27, 39.2], [-10.11, -7.77, 39.2], [-11.03, -6.35, 36.98], [-6.67, -0.97, 36.96], [-11.04, -10.41, 34.63], [-10.07, -7.86, 34.77], [-11.11, -5.83, 33.23], [-6.76, -0.93, 32.32], [-11.3, -2.03, 51.92], [-13.76, -10.33, 52.71], [-3.8, -9.01, 50.37], [-10.21, -3.65, 50.21], [-11.07, -2.38, 48.05], [-13.72, -10.4, 48.05], [-3.84, -8.94, 45.84], [-10.25, -3.6, 45.84], [-11.07, -2.38, 43.63], [-13.72, -10.4, 43.63], [-3.84, -8.94, 41.42], [-10.25, -3.6, 41.41], [-11.07, -2.38, 39.2], [-13.72, -10.4, 39.2], [-3.83, -8.86, 37.06], [-10.23, -3.63, 37.05], [-11.12, -2.3, 34.98], [-13.69, -10.37, 34.88], [-4.15, -8.69, 33.12], [-10.36, -3.26, 32.72]], "relaxed_positions_A": [[-8.1, -10.05, 7.77], [-9.9, -9.04, 9.04], [-8.1, -1.59, 9.05], [-9.91, -6.6, 9.53], [-9.9, -1.27, 10.65], [-8.11, -6.89, 11.11], [-9.9, -3.63, 11.23], [-8.1, -9.26, 11.84], [-8.1, -3.94, 12.82], [-9.9, -8.91, 13.42], [-8.1, -1.59, 13.53], [-9.91, -6.56, 14.08], [-9.91, -1.3, 15.13], [-8.1, -6.85, 15.68], [-9.91, -3.66, 15.74], [-8.1, -9.22, 16.28], [-8.1, -3.96, 17.33], [-9.91, -8.92, 17.88], [-8.1, -1.59, 17.94], [-9.91, -6.56, 18.49], [-9.91, -1.3, 19.54], [-8.1, -6.85, 20.08], [-9.91, -3.66, 20.15], [-8.1, -9.22, 20.69], [-8.1, -3.96, 21.74], [-9.91, -8.92, 22.29], [-8.1, -1.59, 22.35], [-9.91, -6.56, 22.9], [-9.91, -1.3, 23.95], [-8.1, -6.85, 24.49], [-9.92, -3.65, 24.59], [-8.09, -9.2, 25.19], [-8.11, -3.97, 26.18], [-9.88, -8.9, 26.78], [-8.15, -1.56, 26.81], [-9.91, -6.52, 27.32], [-9.89, -1.37, 28.47], [-8.11, -6.78, 29.02], [-9.87, -3.81, 28.85], [-7.99, -4.63, 29.98], [-4.5, -10.05, 7.77], [-6.3, -9.04, 9.04], [-4.5, -1.59, 9.05], [-6.31, -6.6, 9.53], [-6.3, -1.27, 10.65], [-4.5, -6.89, 11.11], [-6.3, -3.63, 11.23], [-4.5, -9.26, 11.84], [-4.5, -3.94, 12.82], [-6.3, -8.91, 13.42], [-4.5, -1.59, 13.53], [-6.3, -6.56, 14.08], [-6.3, -1.3, 15.13], [-4.5, -6.85, 15.68], [-6.3, -3.66, 15.74], [-4.5, -9.22, 16.28], [-4.5, -3.96, 17.33], [-6.3, -8.92, 17.88], [-4.5, -1.59, 17.94], [-6.3, -6.56, 18.49], [-6.3, -1.3, 19.54], [-4.5, -6.85, 20.08], [-6.3, -3.66, 20.15], [-4.5, -9.22, 20.69], [-4.5, -3.96, 21.74], [-6.3, -8.92, 22.29], [-4.5, -1.59, 22.35], [-6.3, -6.56, 22.9], [-6.3, -1.3, 23.95], [-4.51, -6.86, 24.49], [-6.3, -3.65, 24.6], [-4.52, -9.2, 25.2], [-4.5, -4.0, 26.17], [-6.31, -8.89, 26.83], [-4.46, -1.6, 26.85], [-6.28, -6.54, 27.39], [-6.32, -1.31, 28.39], [-4.5, -6.85, 29.03], [-6.3, -3.76, 28.64], [-4.61, -4.76, 30.24], [-11.7, -10.05, 7.77], [-13.5, -9.04, 9.04], [-0.9, -1.59, 9.05], [-2.7, -6.6, 9.53], [-2.7, -1.27, 10.65], [-11.71, -6.89, 11.11], [-2.7, -3.63, 11.23], [-11.7, -9.26, 11.84], [-11.7, -3.94, 12.82], [-13.5, -8.91, 13.42], [-0.9, -1.59, 13.53], [-2.7, -6.56, 14.08], [-2.7, -1.3, 15.13], [-11.71, -6.85, 15.68], [-2.7, -3.66, 15.74], [-11.71, -9.22, 16.28], [-11.71, -3.96, 17.33], [-13.51, -8.92, 17.88], [-0.9, -1.59, 17.94], [-2.7, -6.56, 18.49], [-2.7, -1.3, 19.54], [-11.71, -6.85, 20.08], [-2.7, -3.66, 20.15], [-11.71, -9.22, 20.69], [-11.71, -3.96, 21.74], [-13.51, -8.92, 22.29], [-0.9, -1.59, 22.35], [-2.7, -6.56, 22.9], [-2.7, -1.3, 23.95], [-11.71, -6.85, 24.5], [-2.7, -3.66, 24.58], [-11.71, -9.2, 25.2], [-11.71, -4.02, 26.15], [-13.54, -8.9, 26.79], [-0.92, -1.64, 26.93], [-2.73, -6.53, 27.35], [-2.72, -1.37, 28.5], [-11.71, -6.96, 28.85], [-2.72, -3.82, 29.08], [-11.68, -4.91, 30.15], [-4.1, -4.65, 51.92], [-2.95, -2.43, 52.71], [-3.8, -1.11, 50.37], [-3.01, -6.27, 50.21], [-3.87, -5.01, 48.05], [-2.91, -2.5, 48.05], [-3.85, -1.04, 45.84], [-3.05, -6.22, 45.84], [-3.87, -5.01, 43.63], [-2.91, -2.5, 43.63], [-3.85, -1.04, 41.41], [-3.05, -6.22, 41.41], [-3.87, -5.01, 39.2], [-2.91, -2.5, 39.2], [-3.87, -1.02, 37.02], [-3.04, -6.16, 36.97], [-3.9, -5.0, 34.72], [-2.96, -2.48, 34.78], [-4.1, -0.68, 33.02], [-2.97, -6.22, 32.58], [-7.7, -7.28, 51.92], [-6.56, -5.06, 52.71], [-7.4, -3.74, 50.37], [-6.61, -8.9, 50.21], [-7.47, -7.63, 48.05], [-6.52, -5.13, 48.05], [-7.45, -3.67, 45.84], [-6.65, -8.85, 45.84], [-7.47, -7.63, 43.63], [-6.52, -5.13, 43.63], [-7.45, -3.67, 41.41], [-6.65, -8.85, 41.41], [-7.47, -7.63, 39.2], [-6.52, -5.13, 39.2], [-7.41, -3.69, 36.94], [-6.63, -8.84, 36.97], [-7.4, -7.69, 34.67], [-6.54, -5.14, 34.68], [-7.59, -3.6, 32.58], [-6.74, -8.71, 32.33], [-11.3, -9.91, 51.92], [-10.16, -7.69, 52.71], [-11.0, -6.37, 50.37], [-6.61, -1.01, 50.21], [-11.07, -10.26, 48.05], [-10.12, -7.76, 48.05], [-11.05, -6.3, 45.84], [-6.65, -0.96, 45.84], [-11.07, -10.26, 43.63], [-10.12, -7.76, 43.63], [-11.05, -6.3, 41.41], [-6.65, -0.96, 41.41], [-11.07, -10.26, 39.2], [-10.12, -7.76, 39.2], [-11.03, -6.36, 36.96], [-6.67, -0.96, 36.96], [-11.04, -10.42, 34.62], [-10.05, -7.86, 34.76], [-11.11, -5.83, 33.25], [-6.75, -0.93, 32.31], [-11.3, -2.02, 51.92], [-13.76, -10.32, 52.71], [-3.8, -9.0, 50.37], [-10.21, -3.64, 50.21], [-11.07, -2.38, 48.05], [-13.72, -10.39, 48.05], [-3.85, -8.93, 45.84], [-10.25, -3.59, 45.84], [-11.07, -2.38, 43.63], [-13.72, -10.39, 43.63], [-3.85, -8.93, 41.41], [-10.25, -3.59, 41.41], [-11.07, -2.38, 39.2], [-13.72, -10.39, 39.2], [-3.83, -8.85, 37.05], [-10.23, -3.64, 37.06], [-11.11, -2.3, 34.97], [-13.69, -10.36, 34.86], [-4.13, -8.68, 33.09], [-10.38, -3.25, 32.71]], "largest_force_eV_per_A": 0.048}, "run_times": ["structure search with the learned potential PET-MAD and D3 (200 atoms): 448 s on 16 vCPUs (AMD EPYC).", "r²SCAN+rVV10 potentials and edges of a bulk crystal in our DFT code, 2 runs (4 to 8 atoms): 5 to 6 s each on 16 vCPUs (AMD EPYC, Intel Xeon).", "HSE06 band edges of a bulk crystal in our DFT code, 2 runs (4 to 8 atoms): 6 to 8 s each on 16 vCPUs (AMD EPYC).", "r²SCAN+rVV10 relaxation of a slab in our DFT code, 5 runs (80 to 200 atoms): 58 to 942 s each on 16 vCPUs (AMD EPYC, Intel Xeon).", "r²SCAN+rVV10 single point of a slab in our DFT code, 5 runs (80 to 200 atoms): 40 to 306 s each on 16 vCPUs (AMD EPYC, Intel Xeon)."]}